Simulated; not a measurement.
{"title": "Ordered monolayers of R–SH (R = 11-hydroxyundecyl) on bare anatase TiO₂(101)", "method": "Plane-wave PAW DFT in VASP 6.6.1, at 0 K with no vibrations. rev-vdW-DF2 relaxed the structures, and r²SCAN+rVV10, optB88-vdW and BEEF-vdW are single points on those. The three vdW-DFs use VASP's recommended PAW datasets at 500 eV, and r²SCAN+rVV10 harder ones at 600 eV. The single points have real-space projectors, a dipole correction and on a metal a finer mesh of k-points than the relaxations. Smearing is Gaussian, of 0.15 eV on a metal and otherwise 0.03, and energies are extrapolated to none. At each density, rigid molecules with extended chains were packed from random starts, the learned potential PET-MAD-S with D3 relaxed and varied the best of those, and DFT relaxed the lowest few. The free molecule is the lowest of up to four conformers, with its chain extended. A second search on the potential began from the lowest arrangements of the heads and their protons that it had found with ethyl tails.", "known_errors": "This kind of calculation missed our marks against measured monolayers, each of which was compared at its measured density, or else at the one with the lowest energy per molecule. For 33 layers the change of work function was off by 0.5 to 0.6 eV (69 to 87%, by the functional), mostly too negative, which is about as poor as guessing one value. Only 8 of those were measured from a clean face, and there rev-vdW-DF2 was off by 0.4 eV (56%). The tilts of 22 were off by 23° (109%), mostly too large. The thicknesses of 13 were off by 18%, and the densities of 18 by 19%, both mostly too small. The energies are unchecked. A second, harder search of 55 random layers found a packing over 0.1 eV lower for 3 of them, by up to 0.3 eV (16%). It moved their changes of work function, which depend strongly on the packing, by about 0.14 eV (12%) on average, and by up to 1.6 eV. Finer k-points moved 16 layers' energies by at most 0.02 eV (0.3% on average). The layer is a perfect crystal with at most three molecules in its cell, on a flat face. So small a cell can space the heads unevenly, which overstates a layer's crowding. A real layer has disordered chains, domains and pinholes, and may rebuild the face, as thiolates do on Cu, Ag and Au by binding adatoms. The search started from the stated form of the head, with acidic protons free to move, so another form may be lower. No barrier to forming the layer, or to its falling apart, was calculated. The energies leave out the entropy that a gas loses on binding, and any solvent, so they don't by themselves say which density forms. ", "face": {"name": "bare anatase TiO₂(101)", "made": "The slab was cut from the bulk crystal, with 4 corrugated layers, of which the lowest is held. Its back is bare and relaxed. It keeps the lattice constants of r²SCAN+rVV10, and was relaxed again in each layer's own cell."}, "molecule": {"formula": "C₁₁H₂₄OS", "smiles": "SCCCCCCCCCCCO", "R": "11-hydroxyundecyl"}, "equation": "R–SH → RS* + H*", "notation": "* marks what is on the face, and a negative energy is downhill from the clean face and the gas. The H* is on one of the face's anions. A tilt is from the face's normal, and the thickness runs from the clean face's highest atom to each molecule's highest, both other than H, and is averaged over the cell's molecules. The change of work function is that of the vacuum level over the face, against that under the slab. It leaves out band bending.", "layers": [{"molecules_per_nm²": 5.17, "area_per_molecule_Å²": 19.3, "molecules_in_the_cell": 2, "k_points": "3×3", "energy_of_the_equation_per_molecule_eV": {"rev-vdW-DF2": -1.72, "r²SCAN+rVV10": -1.87, "optB88-vdW": -2.2, "BEEF-vdW": -1.0}, "energy_per_area_in_rev-vdW-DF2_eV_per_nm²": -8.9, "change_of_work_function_eV": {"rev-vdW-DF2": -0.45, "r²SCAN+rVV10": -0.43, "optB88-vdW": -0.44, "BEEF-vdW": -0.39}, "tilt_of_each_tail_degrees": [32, 32], "thickness_Å": 14.8, "gauche_bonds_within_the_cell's_tails": 0, "each_molecule's_bonds_to_the_face_Å": ["S–Ti 2.48", "S–Ti 2.73"], "packings_relaxed_with_the_potential": 457, "DFT's_other_packings_above_it_eV_per_molecule": [0.05, 0.09], "notes_on_the_results": {"doubts": ["Protons moved as it relaxed. In each cell the molecules have given 1 to the face, where by the equation they give 2. The values are of the relaxed structure."]}}, {"molecules_per_nm²": 3.45, "area_per_molecule_Å²": 29.0, "molecules_in_the_cell": 2, "k_points": "2×3", "energy_of_the_equation_per_molecule_eV": {"rev-vdW-DF2": -1.67, "r²SCAN+rVV10": -1.75, "optB88-vdW": -2.11, "BEEF-vdW": -1.28}, "energy_per_area_in_rev-vdW-DF2_eV_per_nm²": -5.7, "change_of_work_function_eV": {"rev-vdW-DF2": -0.78, "r²SCAN+rVV10": -0.76, "optB88-vdW": -0.78, "BEEF-vdW": -0.73}, "tilt_of_each_tail_degrees": [51, 50], "thickness_Å": 11.4, "gauche_bonds_within_the_cell's_tails": 0, "each_molecule's_bonds_to_the_face_Å": ["S–Ti 2.76", "S–Ti 2.44"], "packings_relaxed_with_the_potential": 453, "DFT's_other_packings_above_it_eV_per_molecule": [0.09, 0.12], "notes_on_the_results": {"doubts": ["Protons moved as it relaxed. In each cell the molecules have given 1 to the face, where by the equation they give 2. The values are of the relaxed structure."]}}, {"molecules_per_nm²": 2.58, "area_per_molecule_Å²": 38.7, "molecules_in_the_cell": 1, "k_points": "3×3", "energy_of_the_equation_per_molecule_eV": {"rev-vdW-DF2": -1.73, "r²SCAN+rVV10": -1.83, "optB88-vdW": -2.2, "BEEF-vdW": -1.36}, "energy_per_area_in_rev-vdW-DF2_eV_per_nm²": -4.5, "change_of_work_function_eV": {"rev-vdW-DF2": -1.65, "r²SCAN+rVV10": -1.67, "optB88-vdW": -1.66, "BEEF-vdW": -1.64}, "tilt_of_each_tail_degrees": [63], "thickness_Å": 8.3, "gauche_bonds_within_the_cell's_tails": 0, "each_molecule's_bonds_to_the_face_Å": ["S–Ti 2.73"], "packings_relaxed_with_the_potential": 218, "DFT's_other_packings_above_it_eV_per_molecule": [0.18, 0.26], "doubts": ["Some of these results are doubtful; see the notes after them."], "notes_on_the_results": {"doubts": ["Protons moved as it relaxed. In each cell the molecules have given none to the face, where by the equation they give 1. The values are of the relaxed structure."]}}], "between_the_densities": {"molecules_per_nm²_with_the_lowest_energy_per_molecule": {"rev-vdW-DF2": 2.58, "r²SCAN+rVV10": 5.17, "optB88-vdW": 2.58, "BEEF-vdW": 2.58}, "one_density_is_within_0.05_eV_of_the_lowest_in_every_method": true, "energy_of_each_added_molecule_eV": {"from 2.58 to 3.45 per nm²": {"rev-vdW-DF2": -1.5, "r²SCAN+rVV10": -1.5, "optB88-vdW": -1.8, "BEEF-vdW": -1.0}, "from 3.45 to 5.17 per nm²": {"rev-vdW-DF2": -1.8, "r²SCAN+rVV10": -2.1, "optB88-vdW": -2.4, "BEEF-vdW": -0.4}}, "note": "An added molecule's energy is a small difference between two layers, which magnifies their errors several times."}, "structure_of_one_layer": {"molecules_per_nm²": 5.17, "cell_Å": [[1.888, 5.124, 0.0], [-7.55, 0.0, 0.0], [0.0, 0.0, 48.0]], "atoms_Å": ["O -3.78 1.53 1.00 held", "Ti -3.78 3.12 1.88 held", "O -5.66 3.63 1.66 held", "O -3.78 5.08 2.40 held", "Ti -3.78 0.34 2.41 held", "O -3.78 2.17 3.38 held", "O -5.67 5.03 4.48", "Ti -0.00 1.65 5.32", "O -5.67 2.07 5.40", "O -0.00 3.57 5.99", "Ti -5.67 3.93 6.08", "O 0.01 0.63 6.89", "O -5.66 3.55 8.05", "Ti -0.00 0.23 8.81", "O -5.67 0.63 8.94", "O -0.00 2.11 9.53", "Ti -5.67 2.47 9.69", "O -5.64 4.33 10.43", "O -5.70 2.14 11.64", "Ti -5.68 3.97 12.31", "O 0.01 4.30 12.47", "O -0.01 0.67 13.16", "Ti -5.63 1.01 13.28", "O -5.58 2.88 14.01", "O -0.00 1.53 1.00 held", "Ti -0.00 3.12 1.88 held", "O -1.89 3.63 1.66 held", "O -0.00 5.08 2.40 held", "Ti -0.00 0.34 2.41 held", "O -0.00 2.17 3.38 held", "O -1.89 5.04 4.48", "Ti -3.78 1.66 5.33", "O -1.89 2.07 5.39", "O -3.78 3.57 5.98", "Ti -1.89 3.95 6.06", "O -3.78 0.63 6.89", "O -1.90 3.55 8.03", "Ti -3.78 0.23 8.85", "O -1.89 0.62 8.93", "O -3.78 2.10 9.55", "Ti -1.89 2.50 9.62", "O -1.89 4.30 10.42", "O -1.89 2.09 11.55", "Ti -1.86 3.91 12.42", "O -3.76 4.35 12.51", "O -3.75 0.67 13.15", "Ti -1.87 1.15 13.16", "O -1.87 2.82 13.93", "S -3.79 5.25 15.59", "C -4.44 6.67 16.56", "C -4.80 6.34 18.01", "C -5.20 7.63 18.76", "C -5.53 7.44 20.24", "C -5.94 8.75 20.92", "C -6.23 8.60 22.42", "C -6.66 9.91 23.09", "C -6.92 9.77 24.59", "C -7.35 11.07 25.27", "C -7.67 10.90 26.76", "C -8.15 12.20 27.40", "O -8.74 12.00 28.70", "H -3.66 7.45 16.57", "H -5.30 7.10 16.03", "H -3.94 5.87 18.52", "H -5.62 5.60 18.03", "H -4.39 8.37 18.66", "H -6.07 8.09 18.25", "H -6.34 6.69 20.35", "H -4.65 7.01 20.76", "H -6.82 9.16 20.41", "H -5.14 9.50 20.78", "H -5.34 8.20 22.93", "H -7.02 7.84 22.56", "H -7.56 10.31 22.59", "H -5.87 10.68 22.93", "H -7.71 9.00 24.74", "H -6.02 9.37 25.09", "H -8.24 11.47 24.75", "H -6.56 11.83 25.14", "H -6.78 10.52 27.30", "H -8.46 10.13 26.88", "H -8.95 12.64 26.79", "H -7.33 12.94 27.46", "H -8.04 11.74 29.33", "S -1.98 0.10 15.68", "C -2.51 1.60 16.59", "C -2.89 1.31 18.03", "C -3.31 2.59 18.75", "C -3.64 2.38 20.23", "C -4.05 3.67 20.93", "C -4.35 3.50 22.41", "C -4.78 4.81 23.08", "C -5.06 4.67 24.58", "C -5.49 5.98 25.22", "C -5.73 5.88 26.73", "C -6.09 7.23 27.35", "O -6.14 7.20 28.78", "H -1.67 2.30 16.52", "H -3.34 2.05 16.03", "H -2.05 0.83 18.56", "H -3.73 0.58 18.05", "H -2.49 3.34 18.66", "H -4.17 3.05 18.23", "H -4.45 1.63 20.32", "H -2.77 1.94 20.75", "H -4.94 4.10 20.42", "H -3.25 4.43 20.80", "H -3.46 3.10 22.93", "H -5.14 2.74 22.55", "H -5.68 5.20 22.57", "H -3.99 5.57 22.93", "H -5.85 3.90 24.73", "H -4.16 4.28 25.09", "H -6.40 6.36 24.72", "H -4.71 6.75 25.03", "H -4.83 5.50 27.23", "H -6.54 5.15 26.95", "H -7.09 7.56 27.02", "H -5.37 8.00 27.00", "H -5.22 7.06 29.08", "H -3.26 -0.39 15.56", "H -5.18 3.36 14.78"]}, "run_times": ["rev-vdW-DF2 relaxation of a molecule in VASP, with the learned potential PET-MAD-S choosing the steps, 4 runs (37 atoms): 345 to 493 s each on 32 vCPUs (AMD EPYC, Intel Xeon).", "single points of a molecule in VASP, in rev-vdW-DF2, optB88-vdW, BEEF-vdW (37 atoms): 361 s on 32 vCPUs (AMD EPYC).", "single points of a molecule in VASP, in r²SCAN+rVV10 (37 atoms): 386 s on 32 vCPUs (Intel Xeon).", "search over packings with the learned potential PET-MAD-S and D3, 12 runs (66 to 146 atoms): 519 to 1,508 s each on 32 vCPUs (AMD EPYC, Intel Xeon).", "rev-vdW-DF2 relaxation in VASP, with the learned potential PET-MAD-S choosing the steps, 12 runs (72 to 146 atoms): 538 to 2,582 s each on 32 vCPUs (AMD EPYC, Intel Xeon).", "rev-vdW-DF2 relaxation in VASP, with the learned potential PET-MAD-S choosing the steps, 3 runs (48 atoms): 595 to 5,595 s each on 16 vCPUs (AMD EPYC).", "single points in VASP, in rev-vdW-DF2, optB88-vdW, BEEF-vdW, 4 runs (72 to 146 atoms): 703 to 999 s each on 32 vCPUs (AMD EPYC).", "single points in VASP, in r²SCAN+rVV10, 5 runs (48 to 146 atoms): 847 to 2,820 s each on 32 vCPUs (AMD EPYC, Intel Xeon).", "single points in VASP, in rev-vdW-DF2, with spin, 3 runs (85 to 146 atoms): 814 to 1,288 s each on 32 vCPUs (AMD EPYC, Intel Xeon).", "single points in VASP, in rev-vdW-DF2, optB88-vdW, BEEF-vdW (48 atoms): 981 s on 16 vCPUs (AMD EPYC).", "search over packings with the learned potential PET-MAD-S and D3, 6 runs (57 to 85 atoms): 219 to 817 s each on 16 vCPUs (AMD EPYC, Intel Xeon)."]}